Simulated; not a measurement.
{"series": "Adsorption of the hydrides of C, N, O and F on bare α-quartz SiO₂(0001), closed by siloxane bridges", "what_changes": "the element", "about": "These values are gathered from the members' own records, and the series may have further members that aren't given here. A pair of members is compared in the methods that have both. The methods disagree on it if two put it in opposite orders, each by more than any stated margin, and it's otherwise too close to tell if one is within that margin. Signs are counted likewise. A percentage is null where the mean size is within the margin. Agreement between methods doesn't show that they're right.", "quantities": [{"quantity": "adsorption energy, in eV", "methods_and_checks": ["Plane-wave PAW DFT, with one adsorbate in a periodic slab's cell. A learned potential proposed the poses, r²SCAN+rVV10 relaxed the best, and the other functionals took its lowest structure, which they relaxed again on metals and left as it was elsewhere, so another form may be lower in them. Each value is for the lowest structure found in which the adsorbate stays whole, counted from the clean slab and the free adsorbate, and is negative for binding. A member that reacted in every start, or in effect in its lowest structure, is missing. Reactions weren't searched for and no barrier was calculated, so a member with no remark on a lower product may be only metastable too. Members can also differ in their cell, as each one's coverage shows, and unlike surfaces in their slab's thickness and in how fully they're ended."], "members": [{"member": "CH4", "note": "0.7 per nm²; no bond to the surface; its class is unchecked against measurements", "r²SCAN+rVV10": -0.12, "rev-vdW-DF2": -0.12, "RPBE-D3": -0.15, "HSE06-D3": -0.15, "ωB97M-V": -0.13}, {"member": "NH3", "note": "0.7 per nm²; no bond to the surface; its class is unchecked against measurements", "r²SCAN+rVV10": -0.2, "rev-vdW-DF2": -0.17, "RPBE-D3": -0.16, "HSE06-D3": -0.19, "ωB97M-V": -0.21}, {"member": "H2O", "note": "0.7 per nm²; no bond to the surface; its class is unchecked against measurements", "r²SCAN+rVV10": -0.2, "rev-vdW-DF2": -0.17, "RPBE-D3": -0.2, "HSE06-D3": -0.18, "ωB97M-V": -0.19}, {"member": "HF", "note": "0.7 per nm²; hydrogen-bonded; its class is unchecked against measurements", "r²SCAN+rVV10": -0.26, "rev-vdW-DF2": -0.22, "RPBE-D3": -0.22, "HSE06-D3": -0.22, "ωB97M-V": -0.23}], "agreement": {"margin": 0.05, "all methods": {"on_each_member's_sign": {"agree": 4, "disagree": 0}, "on_each_pair's_order": {"agree": 1, "disagree": 0, "too_close_to_tell": 5}}, "rev-vdW-DF2 against r²SCAN+rVV10": {"on_each_member's_sign": {"agree": 4, "disagree": 0}, "on_each_pair's_order": {"agree": 1, "disagree": 0, "too_close_to_tell": 5}, "mean_difference": 0.025, "mean_absolute_difference_as_percent_of_the_mean_size": 12.8, "mean_absolute_difference_in_changes_between_members_as_percent_of_their_mean_size": 28.6}, "RPBE-D3 against r²SCAN+rVV10": {"on_each_member's_sign": {"agree": 4, "disagree": 0}, "on_each_pair's_order": {"agree": 2, "disagree": 0, "too_close_to_tell": 4}, "mean_difference": 0.0125, "mean_absolute_difference_as_percent_of_the_mean_size": 14.1, "mean_absolute_difference_in_changes_between_members_as_percent_of_their_mean_size": 59.5}, "HSE06-D3 against r²SCAN+rVV10": {"on_each_member's_sign": {"agree": 4, "disagree": 0}, "on_each_pair's_order": {"agree": 1, "disagree": 0, "too_close_to_tell": 5}, "mean_difference": 0.01, "mean_absolute_difference_as_percent_of_the_mean_size": 12.8, "mean_absolute_difference_in_changes_between_members_as_percent_of_their_mean_size": 52.4}, "ωB97M-V against r²SCAN+rVV10": {"on_each_member's_sign": {"agree": 4, "disagree": 0}, "on_each_pair's_order": {"agree": 3, "disagree": 0, "too_close_to_tell": 3}, "mean_difference": 0.005, "mean_absolute_difference_as_percent_of_the_mean_size": 7.7, "mean_absolute_difference_in_changes_between_members_as_percent_of_their_mean_size": 33.3}}}]}